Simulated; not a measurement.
{"subject": "Diffusion of W along the Σ13 (31-40)[0001] symmetric tilt boundary of Ru (hcp)", "series": ["Solutes and the host's own atoms diffusing along the Σ13 (31-40)[0001] symmetric tilt boundary of Ru (hcp), in which the moving element changes", "Diffusion of W along grain boundaries of Ru (hcp), in which the boundary changes", "Diffusion of W along the Σ13 (31-40)[0001] symmetric tilt boundary of metals, in which the host changes"], "method": "Plane-wave PAW r²SCAN, at a cutoff of 450 eV, with no spin–orbit coupling, zero-point energy, tunnelling or entropy. The periodic cell has 144 sites and one defect, 8.5 Å from its images. Its size is fixed, as are the atoms at its second boundary, 12.0 Å away. The perfect crystal's cell has 96 sites, and meshes that are about as dense. A learned potential proposed the defect's forms and the hops between them, some of several atoms at once, within about 4.5 Å of the boundary. An optimiser of ours then relaxed on r²SCAN's forces the forms that might be lowest, and the forms and saddles of the lowest routes, aiming at 0.03 eV/Å, on 5 k-points and with a Gaussian smearing of 0.25 eV. Those runs had no spin. For some lesser hop it found only a path that stays under the route's top, and no saddle. Hops in which atoms pass from site to site in a ring round the cell were left out. Each relaxed hop was traced from end to end, in steps that move no atom by more than about 1 Å, so a short one may have no points but its ends and its top. No frequencies were calculated. Each energy is a single point on 30 k-points, with a search for lower electronic states, extrapolated from a smearing of 0.15 eV. There the program solves a few k-points and interpolates to the rest, and the search's trials take a coarser mesh. The other methods are such single points on r²SCAN's deciding structures, on 30 k-points, scaled to their own volume of Ru: PBEsol (360 eV, lengths × 0.9954) and RPBE (360 eV, lengths × 1.0116). Lengths, charges and moments are r²SCAN's. A route is a chain of hops that carries W on without end, at least partly along the named direction, and its migration barrier is its highest point over that defect's lowest form. A guest and its vacancy or extra atom travel together, within about half the cell's width, so routes on which they part are left out. Each activation energy counts from the lowest state in its own cell, so where the boundary binds the mover it can have a higher one than the crystal and still carry more. An activation energy adds the cost of forming that defect from the lowest state of W in the same cell, with the host's atoms taken from or given to the perfect crystal.", "known_errors": "In random cases without a gap, a second search, twice as hard and on another potential, changed the easiest direction's value by 0.03 eV on average (2% of the mean value), and by over 0.1 eV in 4 of 32, and the other direction's by 0.02 eV on average (1% of the mean value), and by over 0.1 eV in 3 of 32. In tests, mostly of metals' grain boundaries, a new search in a cell of about twice the area changed the easiest direction's value by 0.15 eV on average (8% of the mean value), and by over 0.1 eV in 7 of 12, and the other direction's by 0.13 eV on average (6% of the mean value), and by over 0.1 eV in 3 of 11. One ordered boundary or interface at 0 K isn't a real one, which is more disordered and has many routes.", "lab_check": "This sort missed its lab check, of activation energies in metals. Differences between guests in one metal were off by 0.41 eV, or 148% of their measured size. Differences between metals' self-diffusion were off by 0.50 eV, or 54% of their measured size. Most guests' measurements are of the triple product, which includes segregation, and were compared with the route's top over the guest in the perfect crystal. The median of three of our higher-energy boundaries stood for a polycrystal. Each was taken in its easiest direction, though a real polycrystal needs the harder ones too.", "clean_boundary": {"method": "r²SCAN", "crystal": "hcp", "sigma": 13, "disorientation_deg": 27.8, "work_of_separation_J_m2": 5.06, "roomiest_hole_radius_A": 1.99, "roomiest_hole_radius_in_the_bulk_A": 1.89, "repeat_in_coincidence_cells": 1, "found_by": "A search of 13,219 trials on interatomic potentials, ranked by the learned PET-MAD, varied the grains' slide, the boundary's number of atoms and its repeat, at the crystal's composition. r²SCAN relaxed the lowest candidates, and this is the lowest of those that ended soundly, or the simplest that ties with it."}, "doubts": ["Some of these results are doubtful; see the notes after them."], "in_the_perfect_crystal": [{"defect": "W on a site", "searched": {"PET-MAD": {"starts": 5, "forms": 1}, "r²SCAN": {"forms": 1}}, "forms": [{"form": "A", "W": {"neighbours_A": {"Ru": [2.65, 2.65, 2.65, 2.65, 2.65, 2.65, 2.72, 2.72, 2.72, 2.72, 2.72, 2.72]}, "next_atom_beyond_those_A": 3.78, "Voronoi_volume_A3": 13.7, "from_the_nearest_Ru_site_A": 0.0, "Bader_charge_e": 0.91}, "over_the_lowest_form_eV": {"r²SCAN": 0.0}}], "lowest_form_over_the_lowest_state_of_W_here_eV": {"r²SCAN": 0.0, "PBEsol": 0.0, "RPBE": 0.0}}, {"defect": "W in place of Ru, with one Ru vacancy", "searched": {"PET-MAD": {"starts": 40, "forms": 15, "paths": 51}, "r²SCAN": {"forms": 11, "paths": 4, "further_tops_looked_at": 9}}, "forms": [{"form": "A", "W": {"neighbours_A": {"Ru": [2.65, 2.65, 2.65, 2.65, 2.65, 2.65, 2.72, 2.72, 2.72, 2.72, 2.73, 2.74]}, "next_atom_beyond_those_A": 3.77, "Voronoi_volume_A3": 13.7, "from_the_nearest_Ru_site_A": 0.0, "Bader_charge_e": 0.93}, "emptiest_Ru_site_before_it_was_emptied": {"neighbours_A": {"Ru": [2.64, 2.64, 2.64, 2.64, 2.64, 2.64, 2.7, 2.7, 2.7, 2.7, 2.7, 2.7]}, "next_atom_beyond_those_A": 3.78, "Voronoi_volume_A3": 13.5}, "nearest_atom_to_that_site_now_A": 2.61, "W_to_that_A": 5.41, "over_the_lowest_form_eV": {"r²SCAN": 0.0}}, {"form": "B", "W": {"neighbours_A": {"Ru": [2.63, 2.63, 2.64, 2.64, 2.68, 2.68, 2.68, 2.72, 2.72, 2.77, 2.77]}, "next_atom_beyond_those_A": 3.72, "Voronoi_volume_A3": 14.9, "from_the_nearest_Ru_site_A": 0.08, "Bader_charge_e": 0.89}, "emptiest_Ru_site_before_it_was_emptied": {"neighbours_A": {"Ru": [2.64, 2.64, 2.64, 2.64, 2.64, 2.64, 2.7, 2.7, 2.7, 2.7, 2.7, 2.7]}, "next_atom_beyond_those_A": 3.78, "Voronoi_volume_A3": 13.5}, "nearest_atom_to_that_site_now_A": 2.57, "W_to_that_A": 2.57, "over_the_lowest_form_eV": {"r²SCAN": 0.04}}, {"form": "C", "W": {"neighbours_A": {"Ru": [2.65, 2.65, 2.65, 2.65, 2.65, 2.66, 2.71, 2.72, 2.72, 2.72, 2.72, 2.76]}, "next_atom_beyond_those_A": 3.77, "Voronoi_volume_A3": 13.7, "from_the_nearest_Ru_site_A": 0.0, "Bader_charge_e": 0.91}, "emptiest_Ru_site_before_it_was_emptied": {"neighbours_A": {"Ru": [2.64, 2.64, 2.64, 2.64, 2.64, 2.64, 2.7, 2.7, 2.7, 2.7, 2.7, 2.7]}, "next_atom_beyond_those_A": 3.78, "Voronoi_volume_A3": 13.5}, "nearest_atom_to_that_site_now_A": 2.6, "W_to_that_A": 4.65, "over_the_lowest_form_eV": {"r²SCAN": 0.07}}, {"form": "D", "W": {"neighbours_A": {"Ru": [2.65, 2.65, 2.65, 2.65, 2.66, 2.66, 2.72, 2.72, 2.72, 2.72, 2.73, 2.73]}, "next_atom_beyond_those_A": 3.78, "Voronoi_volume_A3": 13.7, "from_the_nearest_Ru_site_A": 0.0, "Bader_charge_e": 0.91}, "emptiest_Ru_site_before_it_was_emptied": {"neighbours_A": {"Ru": [2.64, 2.64, 2.64, 2.64, 2.64, 2.64, 2.7, 2.7, 2.7, 2.7, 2.7, 2.7]}, "next_atom_beyond_those_A": 3.78, "Voronoi_volume_A3": 13.5}, "nearest_atom_to_that_site_now_A": 2.61, "W_to_that_A": 6.02, "over_the_lowest_form_eV": {"r²SCAN": 0.08}}], "lowest_form_over_the_lowest_state_of_W_here_eV": {"r²SCAN": 2.81, "PBEsol": 3.04, "RPBE": 2.64}, "main_hops": [{"hop": 1, "between_forms": ["B", "B"], "atoms_that_move_A": [["W", 2.49]], "W_at_the_top": {"neighbours_A": {"Ru": [2.45, 2.45, 2.45, 2.46]}, "next_atom_beyond_those_A": 2.98, "Voronoi_volume_A3": 17.3, "Bader_charge_e": 0.87}, "top_over_its_two_ends_eV": {"r²SCAN": [1.81, 1.81]}, "top_over_the_lowest_form_eV": {"r²SCAN": 1.85}}, {"hop": 2, "between_forms": ["C", "B"], "atoms_that_move_A": [["Ru", 2.67]], "Ru_at_the_top": {"neighbours_A": {"Ru": [2.4, 2.44, 2.44, 2.54, 2.79, 2.8, 2.83, 2.84]}, "next_atom_beyond_those_A": 3.45, "Voronoi_volume_A3": 16.7, "Bader_charge_e": 0.08}, "top_over_its_two_ends_eV": {"r²SCAN": [2.29, 2.33]}, "top_over_the_lowest_form_eV": {"r²SCAN": 2.37}}, {"hop": 3, "between_forms": ["D", "A"], "atoms_that_move_A": [["Ru", 2.57]], "Ru_at_the_top": {"neighbours_A": {"Ru": [2.45, 2.45, 2.45, 2.45]}, "next_atom_beyond_those_A": 2.94, "Voronoi_volume_A3": 17.2, "Bader_charge_e": 0.08}, "top_over_its_two_ends_eV": {"r²SCAN": [2.3, 2.38]}, "top_over_the_lowest_form_eV": {"r²SCAN": 2.38}}, {"hop": 4, "between_forms": ["D", "C"], "atoms_that_move_A": [["Ru", 2.69]], "Ru_at_the_top": {"neighbours_A": {"Ru": [2.39, 2.44, 2.44, 2.55, 2.8, 2.81, 2.81, 2.82]}, "next_atom_beyond_those_A": 3.47, "Voronoi_volume_A3": 16.7, "Bader_charge_e": 0.09}, "top_over_its_two_ends_eV": {"r²SCAN": [2.38, 2.38]}, "top_over_the_lowest_form_eV": {"r²SCAN": 2.46}}], "lowest_route_in_any_direction": {"hops_in_a_repeat": 14, "repeat_A": 4.26, "highest_hop": 4, "migration_barrier_eV": {"r²SCAN": 2.46, "PBEsol": 2.52, "RPBE": 2.26}}}, {"defect": "W as an interstitial, or on a site beside an interstitial Ru atom", "not_calculated": "The learned potential put this defect's forms, and any routes that it found, over 1 eV above another's."}], "at_the_boundary": [{"defect": "W on a site", "searched": {"PET-MAD": {"starts": 29, "forms": 13}, "r²SCAN": {"forms": 7}}, "forms": [{"form": "A", "W": {"height_A": 0.65, "neighbours_A": {"Ru": [2.6, 2.6, 2.61, 2.64, 2.67, 2.68, 2.7, 2.7, 2.74, 2.74, 2.74]}, "next_atom_beyond_those_A": 3.69, "Voronoi_volume_A3": 14.0, "from_the_nearest_Ru_site_A": 0.04, "Bader_charge_e": 0.88}, "over_the_lowest_form_eV": {"r²SCAN": 0.0}}, {"form": "B", "W": {"height_A": 0.87, "neighbours_A": {"Ru": [2.67, 2.73, 2.74, 2.74, 2.78, 2.78, 2.84, 2.85, 2.86, 2.98, 3.0, 3.06, 3.07, 3.36]}, "next_atom_beyond_those_A": 3.6, "Voronoi_volume_A3": 16.0, "from_the_nearest_Ru_site_A": 0.11, "Bader_charge_e": 0.83}, "over_the_lowest_form_eV": {"r²SCAN": 0.07}}], "lowest_form_over_the_lowest_state_of_W_here_eV": {"r²SCAN": 0.0, "PBEsol": 0.0, "RPBE": 0.0}}, {"defect": "W in place of Ru, with one Ru vacancy", "searched": {"PET-MAD": {"starts": 292, "forms": 269, "paths": 499}, "r²SCAN": {"forms": 26, "paths": 16, "further_tops_looked_at": 12}}, "forms": [{"form": "A", "W": {"height_A": 0.65, "neighbours_A": {"Ru": [2.59, 2.6, 2.63, 2.64, 2.66, 2.69, 2.69, 2.7, 2.71, 2.73, 2.77]}, "next_atom_beyond_those_A": 3.64, "Voronoi_volume_A3": 13.9, "from_the_nearest_Ru_site_A": 0.09, "Bader_charge_e": 0.89}, "emptiest_Ru_site_before_it_was_emptied": {"height_A": 0.56, "neighbours_A": {"Ru": [2.4, 2.46, 2.55, 2.61, 2.61, 2.64, 2.64, 2.64, 2.83, 3.13, 3.13]}, "next_atom_beyond_those_A": 3.53, "Voronoi_volume_A3": 13.9}, "nearest_atom_to_that_site_now_A": 2.18, "W_to_that_A": 4.38, "over_the_lowest_form_eV": {"r²SCAN": 0.0}}, {"form": "B", "W": {"height_A": 1.55, "neighbours_A": {"Ru": [2.63, 2.65, 2.65, 2.69, 2.69, 2.69, 2.69, 2.73, 2.75, 2.77, 3.08]}, "next_atom_beyond_those_A": 3.75, "Voronoi_volume_A3": 15.6, "from_the_nearest_Ru_site_A": 0.27, "Bader_charge_e": 0.88}, "emptiest_Ru_site_before_it_was_emptied": {"height_A": 0.56, "neighbours_A": {"Ru": [2.4, 2.46, 2.55, 2.61, 2.61, 2.64, 2.64, 2.64, 2.83, 3.13, 3.13]}, "next_atom_beyond_those_A": 3.53, "Voronoi_volume_A3": 13.9}, "nearest_atom_to_that_site_now_A": 2.13, "W_to_that_A": 2.13, "over_the_lowest_form_eV": {"r²SCAN": 0.03}}, {"form": "C", "W": {"height_A": 0.68, "neighbours_A": {"Ru": [2.67, 2.67, 2.72, 2.72, 2.73, 2.73, 2.84, 2.91, 2.94, 3.0, 3.03, 3.04]}, "next_atom_beyond_those_A": 3.73, "Voronoi_volume_A3": 16.8, "from_the_nearest_Ru_site_A": 0.27, "Bader_charge_e": 0.83}, "emptiest_Ru_site_before_it_was_emptied": {"height_A": 0.56, "neighbours_A": {"Ru": [2.4, 2.46, 2.55, 2.61, 2.61, 2.64, 2.64, 2.64, 2.83, 3.13, 3.13]}, "next_atom_beyond_those_A": 3.53, "Voronoi_volume_A3": 13.9}, "nearest_atom_to_that_site_now_A": 2.18, "W_to_that_A": 2.26, "over_the_lowest_form_eV": {"r²SCAN": 0.2}}, {"form": "D", "W": {"height_A": 0.57, "neighbours_A": {"Ru": [2.39, 2.49, 2.55, 2.62, 2.62, 2.66, 2.71, 2.71, 2.81, 3.09, 3.09]}, "next_atom_beyond_those_A": 3.5, "Voronoi_volume_A3": 14.1, "from_the_nearest_Ru_site_A": 0.02, "Bader_charge_e": 0.88}, "emptiest_Ru_site_before_it_was_emptied": {"height_A": 0.56, "neighbours_A": {"Ru": [2.4, 2.46, 2.55, 2.61, 2.61, 2.64, 2.64, 2.64, 2.83, 3.13, 3.13]}, "next_atom_beyond_those_A": 3.53, "Voronoi_volume_A3": 13.9}, "nearest_atom_to_that_site_now_A": 2.16, "W_to_that_A": 4.98, "over_the_lowest_form_eV": {"r²SCAN": 0.22}}, {"form": "E", "W": {"height_A": 0.57, "neighbours_A": {"Ru": [2.4, 2.51, 2.56, 2.62, 2.62, 2.64, 2.65, 2.65, 2.88, 3.09, 3.09]}, "next_atom_beyond_those_A": 3.52, "Voronoi_volume_A3": 14.0, "from_the_nearest_Ru_site_A": 0.0, "Bader_charge_e": 0.89}, "emptiest_Ru_site_before_it_was_emptied": {"height_A": 0.56, "neighbours_A": {"Ru": [2.4, 2.46, 2.55, 2.61, 2.61, 2.64, 2.64, 2.64, 2.83, 3.13, 3.13]}, "next_atom_beyond_those_A": 3.53, "Voronoi_volume_A3": 13.9}, "nearest_atom_to_that_site_now_A": 2.15, "W_to_that_A": 5.01, "over_the_lowest_form_eV": {"r²SCAN": 0.22}}, {"form": "F", "W": {"height_A": 1.86, "neighbours_A": {"Ru": [2.52, 2.59, 2.63, 2.65, 2.65, 2.67, 2.68, 2.75, 2.75, 2.83]}, "next_atom_beyond_those_A": 3.64, "Voronoi_volume_A3": 15.3, "from_the_nearest_Ru_site_A": 0.12, "Bader_charge_e": 0.89}, "emptiest_Ru_site_before_it_was_emptied": {"height_A": 0.56, "neighbours_A": {"Ru": [2.4, 2.46, 2.55, 2.61, 2.61, 2.64, 2.64, 2.64, 2.83, 3.13, 3.13]}, "next_atom_beyond_those_A": 3.53, "Voronoi_volume_A3": 13.9}, "nearest_atom_to_that_site_now_A": 2.17, "W_to_that_A": 2.51, "over_the_lowest_form_eV": {"r²SCAN": 0.3}}, {"form": "G", "W": {"height_A": 0.59, "neighbours_A": {"Ru": [2.42, 2.5, 2.53, 2.6, 2.6, 2.65, 2.65, 2.67, 2.77]}, "next_atom_beyond_those_A": 3.18, "Voronoi_volume_A3": 14.0, "from_the_nearest_Ru_site_A": 0.05, "Bader_charge_e": 0.89}, "emptiest_Ru_site_before_it_was_emptied": {"height_A": 1.82, "neighbours_A": {"Ru": [2.4, 2.58, 2.59, 2.59, 2.61, 2.62, 2.69, 2.69, 2.72, 2.72, 2.82]}, "next_atom_beyond_those_A": 3.49, "Voronoi_volume_A3": 13.3}, "nearest_atom_to_that_site_now_A": 2.15, "W_to_that_A": 4.77, "over_the_lowest_form_eV": {"r²SCAN": 0.55}}, {"form": "H", "W": {"height_A": 0.58, "neighbours_A": {"Ru": [2.42, 2.49, 2.53, 2.64, 2.64, 2.67, 2.67, 2.7, 2.82, 3.1, 3.1]}, "next_atom_beyond_those_A": 3.46, "Voronoi_volume_A3": 14.2, "from_the_nearest_Ru_site_A": 0.08, "Bader_charge_e": 0.89}, "emptiest_Ru_site_before_it_was_emptied": {"height_A": 1.82, "neighbours_A": {"Ru": [2.4, 2.58, 2.59, 2.59, 2.61, 2.62, 2.69, 2.69, 2.72, 2.72, 2.82]}, "next_atom_beyond_those_A": 3.49, "Voronoi_volume_A3": 13.3}, "nearest_atom_to_that_site_now_A": 2.16, "W_to_that_A": 5.17, "over_the_lowest_form_eV": {"r²SCAN": 0.57}}, {"form": "I", "W": {"height_A": 0.59, "neighbours_A": {"Ru": [2.42, 2.48, 2.54, 2.62, 2.62, 2.64, 2.64, 2.68, 2.81]}, "next_atom_beyond_those_A": 3.14, "Voronoi_volume_A3": 14.0, "from_the_nearest_Ru_site_A": 0.03, "Bader_charge_e": 0.9}, "emptiest_Ru_site_before_it_was_emptied": {"height_A": 0.87, "neighbours_A": {"Ru": [2.46, 2.61, 2.61, 2.7, 2.7, 2.81, 2.82, 2.83, 2.84, 2.92, 2.92, 3.11]}, "next_atom_beyond_those_A": 3.49, "Voronoi_volume_A3": 14.9}, "nearest_atom_to_that_site_now_A": 2.32, "W_to_that_A": 4.93, "over_the_lowest_form_eV": {"r²SCAN": 0.69}}, {"form": "J", "W": {"height_A": 0.67, "neighbours_A": {"Ru": [2.46, 2.47, 2.52, 2.53, 2.55, 2.73, 2.8, 2.82, 3.06]}, "next_atom_beyond_those_A": 3.33, "Voronoi_volume_A3": 15.7, "from_the_nearest_Ru_site_A": 0.27, "Bader_charge_e": 0.86}, "emptiest_Ru_site_before_it_was_emptied": {"height_A": 1.96, "neighbours_A": {"Ru": [2.6, 2.61, 2.61, 2.63, 2.63, 2.66, 2.66, 2.66, 2.66, 2.68, 2.81]}, "next_atom_beyond_those_A": 3.68, "Voronoi_volume_A3": 13.8}, "nearest_atom_to_that_site_now_A": 2.34, "W_to_that_A": 2.34, "over_the_lowest_form_eV": {"r²SCAN": 1.07}}], "lowest_form_over_the_lowest_state_of_W_here_eV": {"r²SCAN": 1.42, "PBEsol": 1.5, "RPBE": 1.33}, "main_hops": [{"hop": 1, "between_forms": ["J", "F"], "atoms_that_move_A": [["W", 2.25]], "W_at_the_top": {"height_A": 1.22, "neighbours_A": {"Ru": [2.41, 2.46, 2.49, 2.62, 2.7, 2.71]}, "next_atom_beyond_those_A": 3.08, "Voronoi_volume_A3": 16.2, "Bader_charge_e": 0.9}, "top_over_its_two_ends_eV": {"r²SCAN": [0.08, 0.85]}, "top_over_the_lowest_form_eV": {"r²SCAN": 1.14}}, {"hop": 2, "between_forms": ["one that isn't listed", "one that isn't listed"], "atoms_that_move_A": [["Ru", 2.53], ["Ru", 2.53]], "Ru_at_the_top": {"height_A": 1.97, "neighbours_A": {"Ru": [2.48, 2.5, 2.51, 2.53, 2.58, 2.65, 2.72, 2.81, 2.89, 3.05]}, "next_atom_beyond_those_A": 3.21, "Voronoi_volume_A3": 14.4, "Bader_charge_e": 0.0}, "top_over_the_lowest_form_eV": {"r²SCAN": 1.57}}, {"hop": 3, "between_forms": ["H", "G"], "atoms_that_move_A": [["Ru", 2.53], ["Ru", 2.52]], "Ru_at_the_top": {"height_A": 2.31, "neighbours_A": {"Ru": [2.46, 2.47, 2.55, 2.61, 2.63, 2.67, 2.74, 2.84]}, "next_atom_beyond_those_A": 3.21, "Voronoi_volume_A3": 15.8, "Bader_charge_e": 0.02}, "top_over_its_two_ends_eV": {"r²SCAN": [1.03, 1.06]}, "top_over_the_lowest_form_eV": {"r²SCAN": 1.6}}, {"hop": 4, "between_forms": ["E", "I"], "atoms_that_move_A": [["Ru", 2.77]], "Ru_at_the_top": {"height_A": 0.46, "neighbours_A": {"Ru": [2.39, 2.47, 2.47, 2.47, 2.66, 2.66, 2.8, 2.98, 2.98]}, "next_atom_beyond_those_A": 3.2, "Voronoi_volume_A3": 15.9, "Bader_charge_e": -0.0}, "top_over_its_two_ends_eV": {"r²SCAN": [1.41, 0.93]}, "top_over_the_lowest_form_eV": {"r²SCAN": 1.63}}, {"hop": 5, "between_forms": ["C", "D"], "atoms_that_move_A": [["Ru", 2.75], ["W", 2.24]], "W_at_the_top": {"height_A": 0.6, "neighbours_A": {"Ru": [2.56, 2.59, 2.66, 2.66, 2.69, 2.82, 2.89]}, "next_atom_beyond_those_A": 3.18, "Voronoi_volume_A3": 17.2, "Bader_charge_e": 0.86}, "top_over_its_two_ends_eV": {"r²SCAN": [1.46, 1.45]}, "top_over_the_lowest_form_eV": {"r²SCAN": 1.67}}], "lowest_route_along_[0001]": {"hops_in_a_repeat": 13, "repeat_A": {"[0001]": 4.26, "[5-720]": 0.0}, "highest_hop": 3, "migration_barrier_eV": {"r²SCAN": 1.6, "PBEsol": 1.7, "RPBE": 1.5}}, "lowest_route_along_[5-720]": {"hops_in_a_repeat": 24, "repeat_A": {"[0001]": 0.0, "[5-720]": 9.75}, "highest_hop": 5, "migration_barrier_eV": {"r²SCAN": 1.67, "PBEsol": 1.73, "RPBE": 1.57}}}, {"defect": "W as an interstitial, or on a site beside an interstitial Ru atom", "searched": {"PET-MAD": {"starts": 171, "forms": 47, "paths": 364}, "r²SCAN": {"forms": 26, "paths": 15, "further_tops_looked_at": 5}}, "forms": [{"form": "A", "W": {"height_A": 0.89, "neighbours_A": {"Ru": [2.7, 2.73, 2.73, 2.75, 2.75, 2.77, 2.88, 2.89, 2.9, 3.01, 3.03, 3.16, 3.16]}, "next_atom_beyond_those_A": 3.47, "Voronoi_volume_A3": 16.5, "from_the_nearest_Ru_site_A": 0.1, "Bader_charge_e": 0.83}, "Ru_atom_farthest_off_a_site": {"height_A": 0.42, "neighbours_A": {"Ru": [2.13, 2.43, 2.51, 2.56, 2.57, 2.58, 2.58, 2.58, 2.67]}, "next_atom_beyond_those_A": 3.29, "Voronoi_volume_A3": 12.5, "from_the_nearest_Ru_site_A": 1.47}, "W_to_that_A": 4.48, "host_atoms_well_off_their_sites": 1, "over_the_lowest_form_eV": {"r²SCAN": 0.0}}, {"form": "B", "W": {"height_A": 1.96, "neighbours_A": {"Ru": [2.51, 2.51, 2.56, 2.57, 2.58, 2.67, 2.7, 2.72, 2.74, 2.8]}, "next_atom_beyond_those_A": 3.52, "Voronoi_volume_A3": 14.3, "from_the_nearest_Ru_site_A": 0.22, "Bader_charge_e": 0.89}, "Ru_atom_farthest_off_a_site": {"height_A": 1.69, "neighbours_A": {"Ru": [2.34, 2.44, 2.45, 2.55, 2.64], "W": [2.51]}, "next_atom_beyond_those_A": 2.97, "Voronoi_volume_A3": 14.5, "from_the_nearest_Ru_site_A": 1.27}, "W_to_that_A": 2.51, "host_atoms_well_off_their_sites": 4, "over_the_lowest_form_eV": {"r²SCAN": 0.06}}, {"form": "C", "W": {"height_A": 1.71, "neighbours_A": {"Ru": [2.39, 2.45, 2.46, 2.47, 2.53, 2.68]}, "next_atom_beyond_those_A": 3.0, "Voronoi_volume_A3": 14.7, "from_the_nearest_Ru_site_A": 1.33, "Bader_charge_e": 0.91}, "host_atoms_well_off_their_sites": 3, "over_the_lowest_form_eV": {"r²SCAN": 0.11}}, {"form": "D", "W": {"height_A": 1.63, "neighbours_A": {"Ru": [2.22, 2.45, 2.52, 2.52, 2.56, 2.61, 2.71, 2.71]}, "next_atom_beyond_those_A": 3.04, "Voronoi_volume_A3": 13.7, "from_the_nearest_Ru_site_A": 0.68, "Bader_charge_e": 0.89}, "Ru_atom_farthest_off_a_site": {"height_A": 0.47, "neighbours_A": {"W": [2.22], "Ru": [2.41, 2.49, 2.52, 2.56, 2.56, 2.59, 2.59, 2.7]}, "next_atom_beyond_those_A": 3.24, "Voronoi_volume_A3": 12.5, "from_the_nearest_Ru_site_A": 1.54}, "W_to_that_A": 2.22, "host_atoms_well_off_their_sites": 1, "over_the_lowest_form_eV": {"r²SCAN": 0.61}}, {"form": "E", "W": {"height_A": 0.52, "neighbours_A": {"Ru": [2.24, 2.4, 2.45, 2.52, 2.56, 2.56, 2.6, 2.61, 2.82]}, "next_atom_beyond_those_A": 3.21, "Voronoi_volume_A3": 12.6, "from_the_nearest_Ru_site_A": 1.63, "Bader_charge_e": 0.84}, "over_the_lowest_form_eV": {"r²SCAN": 0.79}}], "lowest_form_over_the_lowest_state_of_W_here_eV": {"r²SCAN": 2.26, "PBEsol": 2.27, "RPBE": 2.11}, "main_hops": [{"hop": 1, "between_forms": ["D", "C"], "atoms_that_move_A": [["Ru", 1.53], ["Ru", 1.33], ["W", 1.03]], "W_at_the_top": {"height_A": 1.71, "neighbours_A": {"Ru": [2.28, 2.36, 2.45, 2.49, 2.58, 2.58, 2.82]}, "next_atom_beyond_those_A": 3.01, "Voronoi_volume_A3": 13.7, "Bader_charge_e": 0.91}, "top_over_its_two_ends_eV": {"r²SCAN": [0.31, 0.81]}, "top_over_the_lowest_form_eV": {"r²SCAN": 0.92}}, {"hop": 2, "between_forms": ["one that isn't listed", "E"], "atoms_that_move_A": [["Ru", 1.56], ["Ru", 1.36], ["Ru", 1.07]], "Ru_at_the_top": {"height_A": 2.06, "neighbours_A": {"Ru": [2.38, 2.48, 2.48, 2.62, 2.68, 2.75, 2.83, 3.02, 3.02]}, "next_atom_beyond_those_A": 3.06, "Voronoi_volume_A3": 15.0, "Bader_charge_e": 0.0}, "top_over_the_lowest_form_eV": {"r²SCAN": 1.02}}, {"hop": 3, "between_forms": ["one that isn't listed", "B"], "atoms_that_move_A": [["Ru", 2.34], ["Ru", 2.18], ["Ru", 1.47], ["Ru", 1.21], ["Ru", 1.19]], "Ru_at_the_top": {"height_A": 1.3, "neighbours_A": {"Ru": [2.33, 2.39, 2.45, 2.56, 2.67, 2.68, 2.71, 2.72, 2.76, 2.8]}, "next_atom_beyond_those_A": 3.26, "Voronoi_volume_A3": 13.5, "Bader_charge_e": -0.01}, "top": "A saddle that converged only to 0.10 eV/Å.", "top_over_the_lowest_form_eV": {"r²SCAN": 1.04}}, {"hop": 4, "between_forms": ["E", "B"], "atoms_that_move_A": [["Ru", 2.07], ["W", 2.03], ["Ru", 1.44], ["Ru", 1.24], ["Ru", 1.23]], "W_at_the_top": {"height_A": 1.16, "neighbours_A": {"Ru": [2.34, 2.43, 2.49, 2.54, 2.6, 2.69, 2.69, 2.73, 2.78, 2.86]}, "next_atom_beyond_those_A": 3.19, "Voronoi_volume_A3": 13.5, "Bader_charge_e": 0.89}, "top_over_its_two_ends_eV": {"r²SCAN": [0.3, 1.02]}, "top_over_the_lowest_form_eV": {"r²SCAN": 1.09}}], "lowest_route_along_[0001]": {"hops_in_a_repeat": 6, "repeat_A": {"[0001]": 4.26, "[5-720]": 0.0}, "highest_hop": 1, "migration_barrier_eV": {"r²SCAN": 0.92, "PBEsol": 1.1, "RPBE": 0.86}}, "lowest_route_along_[5-720]": {"hops_in_a_repeat": 20, "repeat_A": {"[0001]": 0.0, "[5-720]": 9.75}, "highest_hop": 4, "migration_barrier_eV": {"r²SCAN": 1.09, "PBEsol": 1.35, "RPBE": 1.04}}}], "result": {"in the perfect crystal": {"carried_in_r²SCAN_by": "W in place of Ru, with one Ru vacancy", "activation_energy_eV": {"r²SCAN": 5.27, "PBEsol": 5.56, "RPBE": 4.9}}, "along [0001]": {"carried_in_r²SCAN_by": "W in place of Ru, with one Ru vacancy", "activation_energy_eV": {"r²SCAN": 3.02, "PBEsol": 3.19, "RPBE": 2.83}}, "along [5-720]": {"carried_in_r²SCAN_by": "W in place of Ru, with one Ru vacancy", "activation_energy_eV": {"r²SCAN": 3.08, "PBEsol": 3.23, "RPBE": 2.9}}, "segregation_energy_eV_negative_if_bound": {"r²SCAN": -0.34, "PBEsol": -0.32, "RPBE": -0.3}, "easiest_top_over_the_lowest_state_in_the_perfect_crystal_eV": {"r²SCAN": 2.68, "PBEsol": 2.87, "RPBE": 2.53}, "easiest_direction_less_the_perfect_crystal_eV": {"r²SCAN": -2.24, "PBEsol": -2.36, "RPBE": -2.08}, "agreement": "The methods agree on the sign. In r²SCAN, PBEsol and RPBE the activation energy is lower along the boundary. They span 0.28 eV, or 12% of the largest.", "with_the_segregation_energy_counted": {"about": "That difference plus the segregation energy is the change in the activation energy of the flux of W, while it's dilute and in equilibrium with the perfect crystal. A strongly bound one soon fills its sites, and then gains less.", "easiest_direction_less_the_perfect_crystal_eV": {"r²SCAN": -2.59, "PBEsol": -2.69, "RPBE": -2.37}, "agreement": "The methods agree on the sign. In r²SCAN, PBEsol and RPBE that flux has a lower activation energy along the boundary. They span 0.32 eV, or 12% of the largest."}, "log10_rates": {"about": "The common logarithm of (kT/h) exp(−E/kT), per second, with that activation energy as E. The prefactor is assumed, and entropies and correlation are left out, so it may be off by a few powers of ten.", "at_100_C": {"easiest direction": {"r²SCAN": -27.9, "PBEsol": -30.2, "RPBE": -25.3, "spread": 4.9}, "perfect crystal": {"r²SCAN": -58.3, "PBEsol": -62.2, "RPBE": -53.3, "spread": 8.9}}, "at_400_C": {"easiest direction": {"r²SCAN": -9.5, "PBEsol": -10.7, "RPBE": -8.0, "spread": 2.7}, "perfect crystal": {"r²SCAN": -26.3, "PBEsol": -28.5, "RPBE": -23.5, "spread": 5.0}}}}, "structures": {"of": "W in place of Ru, with one Ru vacancy, at the boundary, relaxed in r²SCAN", "cell_A": [[8.5247, 0.0, 0.0], [4.2623, 9.7498, 0.0], [0.0, 0.0, 23.9904]], "boundary_at_z_A": 12.0, "symbols": "Ru Ru Ru Ru Ru Ru Ru Ru Ru Ru Ru Ru Ru Ru Ru Ru Ru Ru Ru Ru Ru Ru Ru Ru Ru Ru Ru Ru Ru Ru Ru Ru Ru Ru Ru Ru Ru Ru Ru Ru Ru Ru Ru Ru Ru Ru Ru Ru Ru Ru Ru Ru Ru Ru Ru Ru Ru Ru Ru Ru Ru Ru Ru Ru Ru Ru Ru Ru Ru Ru Ru Ru Ru Ru Ru Ru Ru Ru Ru Ru Ru Ru Ru Ru Ru Ru Ru Ru Ru Ru Ru Ru Ru Ru Ru Ru Ru Ru Ru Ru Ru Ru Ru Ru Ru Ru Ru Ru Ru Ru Ru Ru Ru Ru Ru Ru Ru Ru Ru Ru Ru Ru Ru Ru Ru Ru Ru Ru Ru Ru Ru Ru Ru Ru Ru Ru Ru Ru Ru Ru Ru Ru W", "lowest_form_A": [[3.2, 2.25, 0.56], [1.07, 8.08, 0.67], [3.2, 9.56, 0.87], [1.07, 5.43, 0.98], [3.2, 6.9, 1.82], [1.07, 2.8, 1.96], [1.07, 7.67, 22.03], [3.2, 2.03, 22.17], [1.07, 0.56, 23.01], [3.2, 4.69, 23.12], [1.07, 3.2, 23.32], [3.2, 7.13, 23.43], [7.46, 2.25, 0.56], [5.33, 8.08, 0.67], [7.46, 9.56, 0.87], [5.33, 5.43, 0.98], [7.46, 6.9, 1.82], [5.33, 2.8, 1.96], [5.33, 7.67, 22.03], [7.46, 2.03, 22.17], [5.33, 0.56, 23.01], [7.46, 4.69, 23.12], [5.33, 3.2, 23.32], [7.46, 7.13, 23.43], [3.2, 4.31, 2.23], [1.06, 0.18, 2.49], [3.2, 1.63, 3.05], [1.06, 7.27, 3.25], [3.2, 8.78, 3.59], [1.07, 4.67, 3.76], [3.2, 6.14, 4.33], [1.06, 2.03, 4.55], [3.19, 3.54, 4.88], [1.06, 9.17, 5.09], [3.2, 0.9, 5.64], [1.07, 6.53, 5.84], [3.2, 8.04, 6.19], [1.07, 3.91, 6.43], [3.2, 5.4, 6.94], [1.06, 1.29, 7.17], [3.2, 2.78, 7.48], [1.07, 8.44, 7.69], [3.19, 0.16, 8.28], [1.06, 5.76, 8.45], [3.2, 7.29, 8.79], [1.06, 3.16, 9.04], [3.18, 4.62, 9.54], [1.06, 0.52, 9.85], [3.17, 2.03, 10.1], [1.04, 7.68, 10.17], [3.19, 9.18, 11.1], [1.06, 4.88, 11.3], [1.04, 7.55, 12.55], [3.19, 1.7, 12.61], [1.05, 0.25, 12.8], [3.23, 4.35, 13.0], [1.06, 2.91, 13.59], [3.2, 6.99, 13.94], [1.07, 5.46, 14.17], [3.2, 9.6, 14.45], [1.07, 8.14, 15.04], [3.19, 2.48, 15.18], [1.06, 0.99, 15.5], [3.2, 5.09, 15.72], [1.07, 3.6, 16.21], [3.2, 7.73, 16.52], [1.07, 6.21, 16.85], [3.19, 0.59, 17.04], [1.06, 8.85, 17.61], [3.19, 3.21, 17.78], [1.07, 1.71, 18.14], [3.2, 5.82, 18.36], [1.07, 4.33, 18.88], [3.2, 8.45, 19.11], [1.07, 6.94, 19.45], [3.2, 1.3, 19.65], [1.07, 9.57, 20.24], [3.2, 3.92, 20.4], [1.07, 2.42, 20.74], [3.2, 6.52, 20.94], [1.07, 5.07, 21.5], [3.2, 9.19, 21.77], [7.46, 4.31, 2.23], [5.33, 0.18, 2.49], [7.46, 1.63, 3.05], [5.33, 7.28, 3.24], [7.46, 8.78, 3.58], [5.33, 4.67, 3.76], [7.46, 6.14, 4.33], [5.33, 2.03, 4.54], [7.46, 3.54, 4.88], [5.33, 9.18, 5.09], [7.46, 0.9, 5.64], [5.33, 6.54, 5.84], [7.46, 8.04, 6.19], [5.33, 3.92, 6.39], [7.46, 5.4, 6.94], [5.33, 1.28, 7.16], [7.46, 2.79, 7.48], [5.32, 8.46, 7.71], [7.46, 0.16, 8.28], [5.33, 5.78, 8.44], [7.46, 7.28, 8.75], [5.34, 3.2, 8.97], [7.49, 4.63, 9.56], [5.33, 0.54, 9.8], [7.47, 2.05, 10.11], [5.36, 7.67, 10.17], [7.46, 9.17, 11.08], [5.34, 5.08, 11.19], [7.49, 6.53, 11.34], [5.29, 2.61, 11.41], [5.36, 7.52, 12.55], [7.45, 1.73, 12.6], [5.33, 0.26, 12.86], [7.45, 4.38, 13.0], [5.34, 2.88, 13.8], [7.46, 6.98, 13.96], [5.33, 5.48, 14.21], [7.46, 9.58, 14.46], [5.32, 8.14, 15.02], [7.47, 2.49, 15.18], [5.33, 0.99, 15.55], [7.46, 5.09, 15.72], [5.33, 3.61, 16.29], [7.46, 7.72, 16.51], [5.33, 6.22, 16.85], [7.47, 0.59, 17.05], [5.33, 8.85, 17.6], [7.47, 3.21, 17.78], [5.33, 1.71, 18.15], [7.46, 5.82, 18.36], [5.33, 4.33, 18.9], [7.46, 8.44, 19.12], [5.33, 6.95, 19.45], [7.46, 1.3, 19.65], [5.33, 9.57, 20.24], [7.46, 3.93, 20.4], [5.33, 2.42, 20.74], [7.46, 6.52, 20.94], [5.33, 5.07, 21.5], [7.46, 9.19, 21.77], [3.15, 6.47, 11.35]], "top_of_the_easiest_route_A": [[3.2, 2.25, 0.56], [1.07, 8.08, 0.67], [3.2, 9.56, 0.87], [1.07, 5.43, 0.98], [3.2, 6.9, 1.82], [1.07, 2.8, 1.96], [1.07, 7.67, 22.03], [3.2, 2.03, 22.17], [1.07, 0.56, 23.01], [3.2, 4.69, 23.12], [1.07, 3.2, 23.32], [3.2, 7.13, 23.43], [7.46, 2.25, 0.56], [5.33, 8.08, 0.67], [7.46, 9.56, 0.87], [5.33, 5.43, 0.98], [7.46, 6.9, 1.82], [5.33, 2.8, 1.96], [5.33, 7.67, 22.03], [7.46, 2.03, 22.17], [5.33, 0.56, 23.01], [7.46, 4.69, 23.12], [5.33, 3.2, 23.32], [7.46, 7.13, 23.43], [3.2, 4.3, 2.23], [1.07, 0.18, 2.49], [3.2, 1.63, 3.05], [1.07, 7.26, 3.24], [3.2, 8.77, 3.62], [1.07, 4.66, 3.76], [3.2, 6.12, 4.33], [1.07, 2.02, 4.55], [3.21, 3.54, 4.9], [1.07, 9.16, 5.08], [3.21, 0.88, 5.64], [1.09, 6.51, 5.84], [3.2, 8.02, 6.19], [1.07, 3.92, 6.38], [3.2, 5.39, 6.95], [1.08, 1.25, 7.14], [3.21, 2.76, 7.47], [1.01, 8.42, 7.68], [3.22, 0.13, 8.26], [1.06, 5.75, 8.42], [1.61, 7.62, 9.99], [1.07, 3.14, 8.95], [3.19, 4.59, 9.55], [1.04, 0.3, 9.88], [3.22, 1.94, 10.04], [1.09, 10.12, 9.89], [3.16, 9.06, 11.71], [1.0, 5.06, 11.14], [3.16, 6.35, 11.45], [0.99, 7.5, 12.42], [3.21, 1.8, 12.69], [1.08, 0.28, 12.87], [3.18, 4.35, 13.03], [1.05, 2.93, 13.82], [3.18, 7.06, 13.88], [1.05, 5.55, 14.18], [3.19, 9.63, 14.43], [1.05, 8.15, 14.96], [3.19, 2.51, 15.24], [1.06, 1.0, 15.56], [3.19, 5.13, 15.71], [1.05, 3.65, 16.32], [3.19, 7.75, 16.48], [1.06, 6.25, 16.82], [3.19, 0.6, 17.07], [1.06, 8.86, 17.59], [3.19, 3.23, 17.81], [1.06, 1.72, 18.16], [3.19, 5.85, 18.34], [1.06, 4.35, 18.9], [3.19, 8.46, 19.11], [1.06, 6.96, 19.44], [3.19, 1.3, 19.66], [1.06, 9.58, 20.24], [3.19, 3.94, 20.41], [1.06, 2.44, 20.75], [3.19, 6.53, 20.93], [1.06, 5.08, 21.51], [3.2, 9.19, 21.77], [7.46, 4.3, 2.23], [5.33, 0.18, 2.49], [7.46, 1.62, 3.05], [5.33, 7.26, 3.25], [7.47, 8.78, 3.59], [5.33, 4.66, 3.76], [7.46, 6.12, 4.33], [5.34, 2.02, 4.55], [7.46, 3.53, 4.88], [5.34, 9.15, 5.09], [7.47, 0.87, 5.65], [5.32, 6.52, 5.85], [7.48, 8.01, 6.15], [5.34, 3.93, 6.41], [7.47, 5.41, 6.93], [5.35, 1.25, 7.15], [7.46, 2.75, 7.47], [5.42, 8.44, 7.66], [7.48, 0.06, 8.25], [5.36, 5.76, 8.46], [7.48, 7.32, 8.9], [5.32, 3.16, 8.96], [7.47, 4.57, 9.49], [7.44, 1.94, 10.03], [4.22, 7.69, 9.68], [7.47, 9.14, 11.49], [5.37, 5.04, 11.09], [7.45, 6.54, 11.18], [5.33, 2.62, 11.41], [5.34, 7.5, 12.29], [7.43, 1.77, 12.69], [5.3, 0.29, 12.89], [7.45, 4.41, 13.0], [5.32, 2.93, 13.82], [7.43, 7.03, 13.85], [5.32, 5.55, 14.14], [7.44, 9.63, 14.43], [5.32, 8.15, 14.92], [7.45, 2.51, 15.24], [5.32, 1.0, 15.56], [7.45, 5.13, 15.7], [5.32, 3.65, 16.31], [7.45, 7.75, 16.47], [5.32, 6.25, 16.81], [7.45, 0.6, 17.07], [5.32, 8.86, 17.58], [7.45, 3.23, 17.81], [5.32, 1.73, 18.16], [7.45, 5.85, 18.34], [5.32, 4.35, 18.91], [7.45, 8.46, 19.1], [5.32, 6.96, 19.44], [7.45, 1.31, 19.66], [5.32, 9.58, 20.24], [7.46, 3.94, 20.41], [5.33, 2.44, 20.75], [7.46, 6.54, 20.93], [5.32, 5.08, 21.5], [7.46, 9.19, 21.77], [1.05, 2.58, 11.39]]}, "notes_on_the_results": {"doubts": ["For W as an interstitial, or on a site beside an interstitial Ru atom, at the boundary: its highest hop along [5-720] moves 5 atoms at once, by 8.0 Å in all, in a cell only 8.5 Å wide, so its barrier may depend on that width."]}, "run_times": ["search for forms and paths on the learned potential PET-MAD, 28 runs (95 to 145 atoms): 2 to 2,807 s each on 8 vCPUs (AMD EPYC, Intel Xeon).", "search for forms and paths on the learned potential PET-MAD, 3 runs (143 to 145 atoms): 34 to 3,472 s each on 16 vCPUs (AMD EPYC, Intel Xeon).", "force constants on the learned potential PET-MAD, from which DFT's optimiser starts, 25 runs (143 to 145 atoms): 48 to 283 s each on 8 vCPUs (AMD EPYC, Intel Xeon).", "r²SCAN relaxations of forms, paths and saddles in the DFT code, 29 runs (143 to 145 atoms): 19 to 259 s each on one H100.", "r²SCAN single point, with a search for lower electronic states, in the DFT code, 26 runs (143 to 145 atoms): 50 to 60 s each on one H100.", "PBEsol stresses of the perfect crystal, for its lattice, in the DFT code (2 atoms): 13 s on 16 vCPUs (AMD EPYC).", "PBEsol single point, with a search for lower electronic states, in the DFT code, 11 runs (143 to 145 atoms): 22 to 30 s each on one H100.", "RPBE stresses of the perfect crystal, for its lattice, in the DFT code (2 atoms): 13 s on 16 vCPUs (AMD EPYC).", "RPBE single point, with a search for lower electronic states, in the DFT code, 11 runs (143 to 145 atoms): 24 to 33 s each on one H100.", "r²SCAN single point, with a search for lower electronic states, in the DFT code (144 atoms): 60 s on one H200.", "PBEsol single point, with a search for lower electronic states, in the DFT code (144 atoms): 22 s on one H200.", "RPBE single point, with a search for lower electronic states, in the DFT code (144 atoms): 25 s on one H200.", "r²SCAN relaxations of forms, paths and saddles in the DFT code, 18 runs (95 to 96 atoms): 200 to 1,096 s each on 8 vCPUs (AMD EPYC, Intel Xeon).", "r²SCAN single point, with a search for lower electronic states, in the DFT code, 10 runs (95 to 96 atoms): 676 to 2,113 s each on 8 vCPUs (AMD EPYC, AMD EPYC 9755, Intel Xeon).", "PBEsol single point, with a search for lower electronic states, in the DFT code, 5 runs (95 to 96 atoms): 238 to 906 s each on 8 vCPUs (AMD EPYC, Intel Xeon).", "RPBE single point, with a search for lower electronic states, in the DFT code, 5 runs (95 to 96 atoms): 251 to 493 s each on 8 vCPUs (AMD EPYC)."]}